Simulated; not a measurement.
{"material": "C2/m NbTe₂(10-1) on C2/c SrGeO₃(11-1)", "family": "metals on semiconductors and insulators", "design": {"substrate": "SrGeO3", "film": "NbTe2", "fit": 1}, "method": "One abrupt interface between two stoichiometric slabs in vacuum, at 0 K, with the film strained to the substrate. Indices are on the axes of each space group's standard setting. Each crystal was relaxed beforehand in r²SCAN+rVV10 in VASP. The learned potential PET-MAD ranked its faces and endings, and with D3 chose the arrangement, and but for magnetic metals and some other magnets set the film's thinning and inner displacements and each slab's far face, which DFT holds as they are. r²SCAN+rVV10 in our DFT code (PAW, 480 eV, dipole correction) relaxed up to 6 Å on each side of the interface, and the same atoms of each slab alone, for up to three pairs of endings. The values are those of the pair with the highest work of separation less the cost of its two cuts, which is the potential's less what the bare slabs gain in DFT. Band edges are those of the unstrained bulk crystals in HSE06, plus any spin–orbit shift from r²SCAN in VASP, lined up by the atoms' potentials in each slab's middle, and followed to the interface along any field there.", "check_against_measurements": {"summary": "The barriers were compared with published measurements on 249 pairs, whatever face was measured and with a pair's two barriers related by its measured gap, and were 0.45 eV off for electrons and 0.53 for holes (root mean square), with the largest misses on wide gaps. Their differences between two substrates under one metal beat predicting none, though for electrons only narrowly without the gaps of over 5 eV, but those between two metals on one substrate didn't: they were 0.44 eV off against 0.38, though 70% of those measured at 0.2 eV or more had the right sign. The works were compared with those of 62 pairs, mostly from liquid drops on ceramics or glass and then raised by 28% (the median by which the solid metals' calculated surface energies exceed their liquids' measured surface tensions), and were 0.76 J/m² too high on average, most of all on nitrides, SiC and diamond, and their differences were worse than predicting none (1.04 against 0.54 J/m²). The dipole is unchecked. Where two metals' barriers were calculated to differ by 0.65 eV or more, the measured difference was typically a third of that, so a ranking of metals is the calculation's, and may not hold in real contacts. The 25 electron barriers that were calculated at 0.6 eV or less, with 1.5 eV or more for holes, were 0.5 eV too low on average. About a fifth of the library was added after this comparison: most of its magnets, ordered alloys and semimetals, every crystal of over 24 atoms, and those with Pr, Nd or a noble gas. Eleven electron barriers with those metals, seven of them Cr's, were then 0.77 eV off, or 0.43 without Cr on BN, which was 2.2 eV too low. Three more were stopped unfinished.", "properties": {"electron barrier": {"bar": "missed, with an error in a change of substrate of 0.63 eV, against a bar of 0.40 and 1.31 for predicting no change", "least_change_taken_as_resolved": "0.65 eV"}, "hole barrier": {"bar": "missed, with an error in a change of substrate of 0.80 eV, against a bar of 0.40 and 1.71 for predicting no change", "least_change_taken_as_resolved": "0.8 eV"}}, "failed": {"a barrier's change between two metals on one substrate": "an error of 0.44 eV, against a bar of 0.40 and 0.38 for predicting no change", "work of separation": "an error in a change of 1.04 J/m², against a bar of 0.45 and 0.54 for predicting no change"}}, "known_limit": "Against measurements of liquid metals on crystals with a gap, this method's works of separation did worse than predicting no change. They are those of ideal, clean faces, and can be many times the measured ones, above all on diamond, SiC and nitrides.", "warnings": ["Only those faces of SrGeO₃ that have small cells were tried, so it may have one of lower energy.", "Nothing tests how far the two crystals would react in time, or whether this interface could be grown. Other faces, endings or oxygen contents can give very different values."], "caution": "Some of these results are doubtful; see the notes after them.", "substrate": {"formula": "SrGeO3", "space_group": "C2/c", "lattice_lengths_A": [12.496, 7.228, 11.258], "face": "(11-1)", "cells_in_the_ending": 1, "outer_planes_before_relaxing": "O, GeO₂ at 1.2 Å, Sr₂ at 1.7 Å, O₂ at 2.0 Å (the cut goes through a plane of Sr₂O₂, and leaves it partly filled, with O)", "on_the_relaxed_bare_face": "each element's outermost atom lies at a depth of 0.0 Å for O, 0.9 Å for Ge and 1.6 Å for Sr", "hse06_gap_eV": 5.27, "r2scan_rvv10_gap_without_spin_orbit_coupling_eV": 4.02, "spin_orbit_coupling_included": true, "bare_ionisation_energy_eV": 8.02, "bare_electron_affinity_eV": 2.75}, "film": {"formula": "NbTe2", "space_group": "C2/m", "lattice_lengths_A": [14.805, 3.678, 9.427], "face": "(10-1)", "cells_in_the_ending": 1, "outer_planes_before_relaxing": "Te, NbTe at 1.4 Å, Te at 2.0 Å, Nb at 2.7 Å", "on_the_relaxed_bare_face": "each element's outermost atom lies at a depth of 0.0 Å for Te and 1.4 Å for Nb", "note": "The lattice lengths are the unstrained crystal's, and the bare levels the strained film's.", "bare_work_function_eV": 5.07}, "fit": "3 cells of NbTe₂(10-1) on 2 of SrGeO₃(11-1), with [010] along [112], in 163.3 Å² and 321 atoms; the film is strained by +2.5% and −0.5% in the plane and −0.7% along its normal", "values": {"electron_barrier_eV": 1.36, "hole_barrier_eV": 3.91, "work_of_separation_J_per_m2": 0.38, "shortest_distance_across_A": 2.06, "interface_dipole_eV": 0.97}, "standard_errors": {}, "definitions": {"electron_barrier_eV": "The substrate's conduction edge less the Fermi level.", "hole_barrier_eV": "The Fermi level less the substrate's valence edge.", "work_of_separation_J_per_m2": "The energy to part the interface into two relaxed slabs, with the film still strained.", "shortest_distance_across_A": "The shortest distance between an atom of the substrate and one of the film.", "interface_dipole_eV": "How far joining raises the film's levels against the substrate's, from where a common vacuum level puts them."}, "search": ["the learned potential PET-MAD, with D3's dispersion, relaxed 32 placings, and has a work of separation of 0.41 J/m² for this one", "SrGeO₃ ends, before relaxing and in one cell of its face, in O, GeO₂ at 1.2 Å, Sr₂ at 1.7 Å, O₂ at 2.0 Å (the cut goes through a plane of Sr₂O₂, and leaves it partly filled, with O)", "NbTe₂ ends, before relaxing and in one cell of its face, in Te, NbTe at 1.4 Å, Te at 2.0 Å, Nb at 2.7 Å"], "other_endings": [], "bonding": "shortest distance across 2.06 Å (Nb–O, the film's atom first); contacts within 1.17 times their covalent radii and 0.7 Å of both atoms' shortest: Nb–O 1.2 per nm² at 2.06–2.21 Å, Te–Sr 1.8 per nm² at 3.13–3.82 Å", "structure": {"cell_A": [[-0.072, 11.311, 0.0], [-14.436, 0.0, 0.0], [0.0, 0.0, 53.76]], "symbols": "O Ge O O Sr Sr O O O Ge Ge O O O Sr Sr O O O Ge Ge O O O Sr Sr O O O Ge Ge O O O Sr Sr O O O Ge Ge O O O Sr Sr O O O Ge Ge O O O Sr Sr O O O Ge Ge O O O Sr Sr O O O Ge Ge O O O Sr Sr O O O Ge Ge O O O Sr Sr O O O Ge Ge O O O Sr Sr O O O Ge Ge O O O Sr Sr O O O Ge Ge O O O Sr Sr O O Ge O O Ge O O Sr Sr O O O Ge Ge O O O Sr Sr O O O Ge Ge O O O Sr Sr O O O Ge Ge O O O Sr Sr O O O Ge Ge O O O Sr Sr O O O Ge Ge O O O Sr Sr O O O Ge Ge O O O Sr Sr O O O Ge Ge O O O Sr Sr O O O Ge Ge O O O Sr Sr O O O Ge Ge O O O Sr Sr O O O Ge Ge O O O Sr Sr O O O Ge Ge O O O Sr Sr O O Ge O Te Nb Te Te Nb Te Te Nb Te Te Nb Te Te Nb Te Te Nb Te Te Nb Te Te Nb Te Te Nb Te Te Nb Te Te Nb Te Te Nb Te Te Nb Te Te Nb Te Te Nb Te Te Nb Te Te Nb Te Te Nb Te Te Nb Te Te Nb Te Te Nb Te Te Nb Te Te Nb Te Te Nb Te Te Nb Te Te Nb Te Te Nb Te", "substrate_atoms": 240, "positions_from_the_learned_potential_A": [[-4.35, 4.91, 7.19], [-3.85, 6.24, 8.09], [-4.09, 7.94, 8.16], [-2.04, 6.27, 8.33], [-1.8, 8.78, 8.83], [-5.45, 3.47, 8.78], [-6.73, 9.88, 8.97], [-0.32, 4.21, 9.39], [-4.63, 5.78, 9.72], [-1.08, 5.71, 9.71], [-6.93, 11.19, 10.02], [-6.42, 1.54, 9.92], [-1.52, 11.29, 10.23], [-0.43, 7.2, 10.29], [-5.38, 8.19, 10.43], [-1.68, 2.57, 10.73], [-3.12, 9.14, 10.97], [-2.11, 5.19, 11.09], [-4.17, 3.41, 11.06], [-3.9, 5.12, 11.2], [-2.49, 10.61, 11.6], [-6.16, 10.7, 11.59], [-3.14, 0.72, 12.22], [-4.25, 6.29, 12.39], [-5.3, 1.75, 12.55], [-1.76, 7.37, 12.63], [-0.59, 2.7, 12.83], [-1.43, 10.08, 12.95], [-6.49, 8.38, 13.13], [-6.85, 10.05, 13.12], [-0.3, 3.97, 13.94], [-0.66, 5.65, 13.95], [-5.72, 3.94, 14.12], [-6.54, 11.3, 14.27], [-5.39, 6.62, 14.47], [-1.78, 0.94, 14.53], [-2.89, 7.64, 14.78], [-3.96, 1.98, 14.92], [-1.04, 3.38, 15.47], [-4.67, 3.43, 15.49], [-3.26, 8.88, 15.9], [-2.94, 10.56, 15.92], [-5.05, 8.8, 16.06], [-4.03, 4.91, 16.08], [-1.78, 5.83, 16.45], [-5.35, 0.18, 16.45], [-6.74, 6.75, 16.82], [-5.72, 2.86, 16.84], [-0.62, 1.1, 16.98], [-0.3, 2.78, 17.0], [-6.1, 8.23, 17.41], [-2.51, 8.28, 17.43], [-6.81, 9.68, 17.98], [-0.67, 4.03, 18.12], [-1.78, 10.72, 18.37], [-5.39, 5.04, 18.43], [-4.23, 0.36, 18.63], [-5.06, 7.72, 18.78], [-2.9, 6.02, 18.95], [-3.26, 7.69, 18.96], [-3.92, 1.64, 19.74], [-4.28, 3.31, 19.76], [-2.12, 1.61, 19.92], [-2.95, 8.97, 20.07], [-1.79, 4.29, 20.28], [-5.47, 9.92, 20.33], [-6.51, 5.31, 20.58], [-0.43, 10.96, 20.72], [-4.66, 1.05, 21.28], [-1.07, 1.1, 21.3], [-6.88, 6.55, 21.71], [-6.56, 8.23, 21.73], [-1.45, 6.47, 21.86], [-0.43, 2.58, 21.89], [-5.4, 3.5, 22.26], [-1.83, 9.15, 22.26], [-3.15, 4.42, 22.62], [-2.12, 0.53, 22.65], [-4.31, 10.08, 22.78], [-3.92, 0.45, 22.81], [-2.5, 5.9, 23.21], [-6.13, 5.95, 23.24], [-3.22, 7.35, 23.79], [-4.28, 1.69, 23.93], [-5.4, 8.39, 24.18], [-1.79, 2.71, 24.23], [-0.7, 9.34, 24.44], [-1.46, 5.39, 24.59], [-6.52, 3.68, 24.75], [-6.88, 5.36, 24.77], [-0.38, 10.62, 25.53], [-0.67, 0.98, 25.57], [-5.81, 10.55, 25.85], [-6.58, 6.62, 25.91], [-5.48, 1.91, 26.05], [-1.91, 7.59, 26.11], [-2.89, 2.97, 26.41], [-4.06, 8.59, 26.61], [-1.17, 10.0, 27.02], [-4.76, 10.03, 27.22], [-3.35, 4.14, 27.56], [-3.07, 5.84, 27.65], [-5.12, 4.01, 27.66], [-4.08, 0.19, 27.9], [-1.73, 1.19, 27.96], [-5.55, 6.75, 28.01], [-6.81, 2.04, 28.54], [-5.76, 9.36, 28.57], [-0.86, 7.87, 28.64], [-0.42, 9.52, 28.59], [-6.16, 3.54, 29.06], [-2.67, 3.45, 29.11], [-6.79, 5.06, 29.46], [-0.67, 10.91, 29.54], [-1.73, 5.97, 29.74], [-5.54, 0.39, 30.05], [-5.14, 2.92, 30.42], [-2.95, 1.69, 31.26], [-3.45, 3.29, 30.72], [-3.06, 4.78, 31.5], [-11.57, 4.91, 7.19], [-11.07, 6.24, 8.09], [-11.31, 7.94, 8.16], [-9.26, 6.27, 8.33], [-9.02, 8.78, 8.83], [-12.67, 3.47, 8.78], [-13.95, 9.88, 8.97], [-7.54, 4.21, 9.39], [-11.85, 5.78, 9.72], [-8.29, 5.71, 9.71], [-14.15, 11.19, 10.02], [-13.64, 1.54, 9.92], [-8.74, 11.29, 10.23], [-7.64, 7.2, 10.29], [-12.6, 8.19, 10.43], [-8.9, 2.57, 10.73], [-10.34, 9.14, 10.97], [-9.33, 5.19, 11.09], [-11.39, 3.41, 11.06], [-11.12, 5.12, 11.2], [-9.71, 10.61, 11.6], [-13.38, 10.7, 11.59], [-10.36, 0.72, 12.22], [-11.47, 6.29, 12.39], [-12.52, 1.75, 12.55], [-8.98, 7.37, 12.63], [-7.81, 2.7, 12.83], [-8.65, 10.08, 12.95], [-13.71, 8.38, 13.13], [-14.07, 10.05, 13.12], [-7.51, 3.97, 13.94], [-7.88, 5.65, 13.95], [-12.94, 3.94, 14.12], [-13.76, 11.3, 14.27], [-12.61, 6.62, 14.47], [-9.0, 0.94, 14.53], [-10.11, 7.64, 14.78], [-11.18, 1.98, 14.92], [-8.26, 3.38, 15.47], [-11.89, 3.43, 15.49], [-10.48, 8.88, 15.9], [-10.16, 10.56, 15.92], [-12.27, 8.8, 16.06], [-11.25, 4.91, 16.08], [-9.0, 5.83, 16.45], [-12.57, 0.18, 16.45], [-13.96, 6.75, 16.82], [-12.94, 2.86, 16.84], [-7.84, 1.1, 16.98], [-7.52, 2.78, 17.0], [-13.32, 8.23, 17.41], [-9.73, 8.28, 17.43], [-14.03, 9.68, 17.98], [-7.88, 4.03, 18.12], [-9.0, 10.72, 18.37], [-12.6, 5.04, 18.43], [-11.45, 0.36, 18.63], [-12.27, 7.72, 18.78], [-10.12, 6.02, 18.95], [-10.48, 7.69, 18.96], [-11.13, 1.64, 19.74], [-11.5, 3.31, 19.76], [-9.34, 1.61, 19.92], [-10.16, 8.97, 20.07], [-9.01, 4.29, 20.28], [-12.69, 9.92, 20.33], [-13.73, 5.31, 20.58], [-7.65, 10.96, 20.72], [-11.88, 1.05, 21.28], [-8.29, 1.1, 21.3], [-14.1, 6.55, 21.71], [-13.78, 8.23, 21.73], [-8.67, 6.47, 21.86], [-7.65, 2.58, 21.89], [-12.62, 3.5, 22.26], [-9.04, 9.15, 22.26], [-10.36, 4.42, 22.62], [-9.34, 0.53, 22.65], [-11.53, 10.08, 22.78], [-11.14, 0.45, 22.81], [-9.72, 5.9, 23.21], [-13.35, 5.95, 23.24], [-10.43, 7.35, 23.79], [-11.5, 1.69, 23.93], [-12.62, 8.39, 24.18], [-9.01, 2.71, 24.23], [-7.92, 9.34, 24.44], [-8.68, 5.39, 24.59], [-13.74, 3.68, 24.75], [-14.1, 5.36, 24.77], [-7.61, 10.56, 25.61], [-7.9, 0.92, 25.63], [-13.04, 10.57, 25.76], [-13.81, 6.64, 25.89], [-12.59, 1.98, 26.07], [-9.14, 7.57, 26.13], [-10.11, 3.04, 26.34], [-11.29, 8.61, 26.57], [-8.32, 9.89, 27.13], [-12.02, 10.05, 27.14], [-10.46, 4.21, 27.53], [-10.19, 5.92, 27.7], [-12.25, 4.16, 27.61], [-11.34, 0.21, 27.77], [-9.07, 1.08, 28.25], [-12.73, 6.8, 27.97], [-13.96, 2.16, 28.44], [-13.04, 9.39, 28.48], [-7.94, 7.73, 28.83], [-7.58, 9.4, 28.71], [-13.28, 3.65, 29.0], [-9.71, 3.55, 29.0], [-14.09, 5.13, 29.26], [-7.82, 10.7, 29.77], [-8.93, 5.81, 29.99], [-12.66, 0.56, 30.0], [-12.28, 3.17, 30.37], [-10.32, 1.32, 30.48], [-10.48, 3.02, 30.61], [-9.84, 4.23, 31.6], [-9.94, 10.78, 46.57], [-8.44, 1.37, 45.12], [-12.75, 1.35, 45.21], [-6.5, 10.8, 45.01], [-11.11, 10.78, 43.93], [-1.14, 10.76, 43.23], [-9.33, 1.37, 42.65], [-13.45, 1.35, 42.62], [-4.23, 1.34, 42.2], [-12.02, 3.25, 41.24], [-2.84, 10.77, 40.83], [-6.98, 10.76, 40.72], [-0.73, 1.36, 40.25], [-5.18, 1.34, 39.48], [-9.65, 1.32, 38.71], [-3.51, 10.79, 38.24], [-7.66, 10.74, 38.15], [-12.99, 10.74, 37.76], [-6.18, 1.34, 36.77], [-11.36, 1.18, 36.37], [-1.06, 1.34, 35.64], [-9.35, 10.73, 35.73], [-13.74, 10.47, 35.08], [-4.03, 3.21, 34.31], [-12.15, 1.32, 33.83], [-2.57, 1.3, 33.15], [-0.36, 3.17, 32.44], [-9.89, 3.24, 46.57], [-8.46, 5.14, 45.12], [-12.77, 5.12, 45.21], [-6.45, 3.26, 45.01], [-11.06, 3.24, 43.93], [-1.09, 3.22, 43.23], [-9.35, 5.14, 42.65], [-13.47, 5.12, 42.62], [-4.25, 5.11, 42.2], [-12.04, 7.02, 41.24], [-2.79, 3.23, 40.83], [-6.93, 3.22, 40.72], [-0.75, 5.13, 40.25], [-5.21, 5.11, 39.48], [-9.68, 5.09, 38.71], [-3.46, 3.22, 38.24], [-7.62, 3.22, 38.14], [-12.85, 3.2, 37.63], [-6.19, 5.12, 36.76], [-11.39, 5.25, 36.35], [-1.26, 5.11, 36.04], [-9.4, 3.22, 35.81], [-13.69, 3.56, 35.0], [-4.09, 6.95, 33.82], [-11.95, 5.22, 33.71], [-2.05, 5.09, 33.43], [-0.31, 7.05, 32.36], [-9.92, 7.01, 46.57], [-8.49, 8.91, 45.12], [-12.79, 8.89, 45.21], [-6.48, 7.03, 45.01], [-11.09, 7.01, 43.93], [-1.11, 6.99, 43.23], [-9.37, 8.91, 42.65], [-13.5, 8.89, 42.62], [-4.28, 8.88, 42.2], [-12.07, 10.79, 41.24], [-2.82, 7.0, 40.83], [-6.95, 6.99, 40.72], [-0.78, 8.9, 40.25], [-5.23, 8.88, 39.48], [-9.7, 8.86, 38.71], [-3.51, 6.99, 38.25], [-7.64, 6.99, 38.14], [-12.95, 6.99, 37.75], [-6.19, 8.88, 36.77], [-11.44, 8.86, 36.39], [-1.23, 8.82, 36.24], [-9.32, 7.04, 35.71], [-13.81, 7.0, 35.03], [-4.27, 10.52, 33.6], [-11.99, 8.83, 33.73], [-2.03, 8.68, 33.73], [-0.59, 10.69, 32.54]], "relaxed_positions_A": [[-4.35, 4.91, 7.19], [-3.85, 6.24, 8.09], [-4.09, 7.94, 8.16], [-2.04, 6.27, 8.33], [-1.8, 8.78, 8.83], [-5.45, 3.47, 8.78], [-6.73, 9.88, 8.97], [-0.32, 4.21, 9.39], [-4.63, 5.78, 9.72], [-1.08, 5.71, 9.71], [-6.93, 11.19, 10.02], [-6.42, 1.54, 9.92], [-1.52, 11.29, 10.23], [-0.43, 7.2, 10.29], [-5.38, 8.19, 10.43], [-1.68, 2.57, 10.73], [-3.12, 9.14, 10.97], [-2.11, 5.19, 11.09], [-4.17, 3.41, 11.06], [-3.9, 5.12, 11.2], [-2.49, 10.61, 11.6], [-6.16, 10.7, 11.59], [-3.14, 0.72, 12.22], [-4.25, 6.29, 12.39], [-5.3, 1.75, 12.55], [-1.76, 7.37, 12.63], [-0.59, 2.7, 12.83], [-1.43, 10.08, 12.95], [-6.49, 8.38, 13.13], [-6.85, 10.05, 13.12], [-0.3, 3.97, 13.94], [-0.66, 5.65, 13.95], [-5.72, 3.94, 14.12], [-6.54, 11.3, 14.27], [-5.39, 6.62, 14.47], [-1.78, 0.94, 14.53], [-2.89, 7.64, 14.78], [-3.96, 1.98, 14.92], [-1.04, 3.38, 15.47], [-4.67, 3.43, 15.49], [-3.26, 8.88, 15.9], [-2.94, 10.56, 15.92], [-5.05, 8.8, 16.06], [-4.03, 4.91, 16.08], [-1.78, 5.83, 16.45], [-5.35, 0.18, 16.45], [-6.74, 6.75, 16.82], [-5.72, 2.86, 16.84], [-0.62, 1.1, 16.98], [-0.3, 2.78, 17.0], [-6.1, 8.23, 17.41], [-2.51, 8.28, 17.43], [-6.81, 9.68, 17.98], [-0.67, 4.03, 18.12], [-1.78, 10.72, 18.37], [-5.39, 5.04, 18.43], [-4.23, 0.36, 18.63], [-5.06, 7.72, 18.78], [-2.9, 6.02, 18.95], [-3.26, 7.69, 18.96], [-3.92, 1.64, 19.74], [-4.28, 3.31, 19.76], [-2.12, 1.61, 19.92], [-2.95, 8.97, 20.07], [-1.79, 4.29, 20.28], [-5.47, 9.92, 20.33], [-6.51, 5.31, 20.58], [-0.43, 10.96, 20.72], [-4.66, 1.05, 21.28], [-1.07, 1.1, 21.3], [-6.88, 6.55, 21.71], [-6.56, 8.23, 21.73], [-1.45, 6.47, 21.86], [-0.43, 2.58, 21.89], [-5.4, 3.5, 22.26], [-1.83, 9.15, 22.26], [-3.15, 4.42, 22.62], [-2.12, 0.53, 22.65], [-4.31, 10.08, 22.78], [-3.92, 0.45, 22.81], [-2.5, 5.9, 23.21], [-6.13, 5.95, 23.24], [-3.22, 7.35, 23.79], [-4.28, 1.69, 23.93], [-5.4, 8.39, 24.18], [-1.79, 2.71, 24.23], [-0.7, 9.34, 24.44], [-1.46, 5.39, 24.59], [-6.52, 3.68, 24.75], [-6.88, 5.36, 24.77], [-0.39, 10.62, 25.54], [-0.67, 0.99, 25.55], [-5.82, 10.57, 25.82], [-6.58, 6.64, 25.88], [-5.48, 1.91, 26.07], [-1.9, 7.61, 26.12], [-2.9, 2.97, 26.38], [-4.05, 8.62, 26.55], [-1.17, 10.01, 27.02], [-4.76, 10.04, 27.18], [-3.37, 4.16, 27.5], [-3.08, 5.86, 27.56], [-5.14, 4.07, 27.58], [-4.08, 0.2, 27.85], [-1.74, 1.21, 28.01], [-5.56, 6.78, 28.0], [-6.8, 2.05, 28.4], [-5.76, 9.36, 28.52], [-0.86, 7.86, 28.61], [-0.42, 9.52, 28.59], [-6.21, 3.57, 28.95], [-2.71, 3.5, 29.06], [-6.9, 5.09, 29.29], [-0.66, 10.91, 29.54], [-1.78, 5.96, 29.69], [-5.47, 0.44, 30.08], [-5.23, 3.01, 30.33], [-3.08, 1.66, 31.1], [-3.52, 3.3, 30.67], [-3.14, 4.8, 31.43], [-11.57, 4.91, 7.19], [-11.07, 6.24, 8.09], [-11.31, 7.94, 8.16], [-9.26, 6.27, 8.33], [-9.02, 8.78, 8.83], [-12.67, 3.47, 8.78], [-13.95, 9.88, 8.97], [-7.54, 4.21, 9.39], [-11.85, 5.78, 9.72], [-8.29, 5.71, 9.71], [-14.15, 11.19, 10.02], [-13.64, 1.54, 9.92], [-8.74, 11.29, 10.23], [-7.64, 7.2, 10.29], [-12.6, 8.19, 10.43], [-8.9, 2.57, 10.73], [-10.34, 9.14, 10.97], [-9.33, 5.19, 11.09], [-11.39, 3.41, 11.06], [-11.12, 5.12, 11.2], [-9.71, 10.61, 11.6], [-13.38, 10.7, 11.59], [-10.36, 0.72, 12.22], [-11.47, 6.29, 12.39], [-12.52, 1.75, 12.55], [-8.98, 7.37, 12.63], [-7.81, 2.7, 12.83], [-8.65, 10.08, 12.95], [-13.71, 8.38, 13.13], [-14.07, 10.05, 13.12], [-7.51, 3.97, 13.94], [-7.88, 5.65, 13.95], [-12.94, 3.94, 14.12], [-13.76, 11.3, 14.27], [-12.61, 6.62, 14.47], [-9.0, 0.94, 14.53], [-10.11, 7.64, 14.78], [-11.18, 1.98, 14.92], [-8.26, 3.38, 15.47], [-11.89, 3.43, 15.49], [-10.48, 8.88, 15.9], [-10.16, 10.56, 15.92], [-12.27, 8.8, 16.06], [-11.25, 4.91, 16.08], [-9.0, 5.83, 16.45], [-12.57, 0.18, 16.45], [-13.96, 6.75, 16.82], [-12.94, 2.86, 16.84], [-7.84, 1.1, 16.98], [-7.52, 2.78, 17.0], [-13.32, 8.23, 17.41], [-9.73, 8.28, 17.43], [-14.03, 9.68, 17.98], [-7.88, 4.03, 18.12], [-9.0, 10.72, 18.37], [-12.6, 5.04, 18.43], [-11.45, 0.36, 18.63], [-12.27, 7.72, 18.78], [-10.12, 6.02, 18.95], [-10.48, 7.69, 18.96], [-11.13, 1.64, 19.74], [-11.5, 3.31, 19.76], [-9.34, 1.61, 19.92], [-10.16, 8.97, 20.07], [-9.01, 4.29, 20.28], [-12.69, 9.92, 20.33], [-13.73, 5.31, 20.58], [-7.65, 10.96, 20.72], [-11.88, 1.05, 21.28], [-8.29, 1.1, 21.3], [-14.1, 6.55, 21.71], [-13.78, 8.23, 21.73], [-8.67, 6.47, 21.86], [-7.65, 2.58, 21.89], [-12.62, 3.5, 22.26], [-9.04, 9.15, 22.26], [-10.36, 4.42, 22.62], [-9.34, 0.53, 22.65], [-11.53, 10.08, 22.78], [-11.14, 0.45, 22.81], [-9.72, 5.9, 23.21], [-13.35, 5.95, 23.24], [-10.43, 7.35, 23.79], [-11.5, 1.69, 23.93], [-12.62, 8.39, 24.18], [-9.01, 2.71, 24.23], [-7.92, 9.34, 24.44], [-8.68, 5.39, 24.59], [-13.74, 3.68, 24.75], [-14.1, 5.36, 24.77], [-7.62, 10.58, 25.6], [-7.91, 0.94, 25.57], [-13.04, 10.57, 25.74], [-13.8, 6.65, 25.86], [-12.59, 1.98, 26.09], [-9.12, 7.58, 26.18], [-10.1, 3.06, 26.32], [-11.29, 8.62, 26.53], [-8.32, 9.93, 27.12], [-12.02, 10.05, 27.12], [-10.45, 4.23, 27.52], [-10.2, 5.94, 27.69], [-12.24, 4.15, 27.58], [-11.33, 0.22, 27.73], [-9.07, 1.11, 28.23], [-12.72, 6.8, 27.97], [-13.93, 2.15, 28.41], [-13.04, 9.4, 28.46], [-7.98, 7.78, 28.79], [-7.57, 9.44, 28.7], [-13.29, 3.66, 28.96], [-9.69, 3.58, 28.98], [-14.15, 5.12, 29.14], [-7.78, 10.78, 29.73], [-8.95, 5.85, 30.05], [-12.68, 0.59, 30.02], [-12.25, 3.22, 30.32], [-10.34, 1.32, 30.41], [-10.47, 3.01, 30.58], [-9.81, 4.19, 31.6], [-10.12, 10.59, 46.5], [-8.62, 1.17, 45.04], [-12.93, 1.16, 45.13], [-6.68, 10.61, 44.94], [-11.29, 10.59, 43.85], [-1.32, 10.57, 43.15], [-9.51, 1.18, 42.58], [-13.63, 1.16, 42.55], [-4.41, 1.14, 42.13], [-12.2, 3.06, 41.16], [-3.02, 10.58, 40.75], [-7.16, 10.56, 40.64], [-0.91, 1.17, 40.17], [-5.37, 1.14, 39.4], [-9.83, 1.13, 38.64], [-3.69, 10.59, 38.16], [-7.84, 10.55, 38.05], [-13.14, 10.54, 37.65], [-6.32, 1.14, 36.66], [-11.55, 1.15, 36.35], [-1.26, 1.09, 35.57], [-9.56, 10.56, 35.67], [-13.9, 10.16, 35.0], [-4.27, 3.12, 34.17], [-12.28, 1.12, 33.78], [-2.59, 1.46, 33.1], [-0.43, 3.03, 32.3], [-10.07, 3.05, 46.5], [-8.65, 4.94, 45.04], [-12.95, 4.93, 45.13], [-6.64, 3.07, 44.94], [-11.24, 3.05, 43.85], [-1.27, 3.03, 43.15], [-9.53, 4.95, 42.58], [-13.65, 4.93, 42.55], [-4.43, 4.91, 42.13], [-12.23, 6.83, 41.16], [-2.97, 3.04, 40.75], [-7.11, 3.02, 40.64], [-0.93, 4.94, 40.17], [-5.39, 4.91, 39.4], [-9.86, 4.9, 38.64], [-3.63, 3.02, 38.16], [-7.78, 3.03, 38.04], [-13.14, 3.0, 37.64], [-6.33, 4.93, 36.68], [-11.59, 4.91, 36.31], [-1.44, 4.91, 36.01], [-9.51, 3.03, 35.67], [-13.86, 3.37, 34.94], [-4.27, 6.77, 33.82], [-12.08, 5.0, 33.64], [-2.12, 5.02, 33.37], [-0.27, 6.81, 32.29], [-10.1, 6.82, 46.5], [-8.67, 8.71, 45.04], [-12.97, 8.7, 45.13], [-6.66, 6.84, 44.94], [-11.27, 6.82, 43.85], [-1.29, 6.8, 43.15], [-9.56, 8.72, 42.58], [-13.68, 8.7, 42.55], [-4.46, 8.68, 42.13], [-12.25, 10.6, 41.16], [-3.0, 6.81, 40.75], [-7.13, 6.79, 40.64], [-0.96, 8.71, 40.17], [-5.41, 8.68, 39.4], [-9.88, 8.67, 38.64], [-3.68, 6.8, 38.17], [-7.81, 6.81, 38.05], [-13.1, 6.76, 37.69], [-6.35, 8.69, 36.66], [-11.59, 8.62, 36.32], [-1.43, 8.57, 36.15], [-9.51, 6.78, 35.66], [-13.94, 6.76, 34.98], [-4.13, 10.36, 33.14], [-12.1, 8.58, 33.65], [-2.12, 8.31, 33.59], [-0.78, 10.53, 32.57]], "largest_force_eV_per_A": 0.084}, "notes_on_the_results": {"warnings": ["SrGeO₃'s bare levels, and so the dipole, are those of its partly filled plane, and may be far from a real surface's. So may the line-up, where the crystals hardly bond."]}, "run_times": ["structure search with the learned potential PET-MAD and D3 (321 atoms): 958 s on 16 vCPUs (AMD EPYC).", "r²SCAN+rVV10 potentials and edges of a bulk crystal in our DFT code (30 atoms): 19 s on 16 vCPUs (AMD EPYC).", "HSE06 band edges of a bulk crystal in our DFT code (30 atoms): 25 s on 60 vCPUs (Intel Xeon).", "r²SCAN+rVV10 relaxation of a slab in our DFT code (321 atoms): 2,804 s on 60 vCPUs (AMD EPYC).", "r²SCAN+rVV10 single point of a slab in our DFT code, 2 runs (240 to 321 atoms): 361 to 566 s each on 60 vCPUs (AMD EPYC, Intel Xeon).", "r²SCAN+rVV10 relaxation of a slab in our DFT code, 2 runs (81 to 240 atoms): 296 to 1,235 s each on 16 vCPUs (AMD EPYC).", "r²SCAN+rVV10 single point of a slab in our DFT code (81 atoms): 230 s on 16 vCPUs (AMD EPYC)."]}